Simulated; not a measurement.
{"formula": "Y2Os2Ge2B", "space_group": "C2/m", "property": "orbital make-up of the electronic states", "method": {"name": "r²SCAN, with Löwdin's projections of the states", "program": "our DFT code", "known_error": "In our tests on 61 crystals, our DFT code and VASP agreed within 0.05 eV on a centre and 1 point on a share nine times in ten, but another choice of orbitals often changes a share by 10 to 60% of itself, and typically moves a centre by 0.1 eV, or by 0.3 for an early metal's d and 0.7 for a metal's p."}, "notes": ["Our DFT code projects the states on free atoms' orbitals, made orthogonal by Löwdin's method, and our own script averages over energy, so counts and shares are approximate.", "A shell's centre is the mean energy of the middle 80% of its filled states, over all its element's atoms, and its marks are the means around their 10% and 90% points. Its count includes its share of the bonds, so a formally empty shell has one too.", "Energies are from the Fermi level, and states are counted down to −12 eV, or −17 for Y 4d, Ge 4s, Ge 4p and B 2p. A shell may have gaps between its marks, so its centre is a mean and needn't be a level. Weight in a distant band can pull a mark far out, and the centre too.", "Densities of states are of both spins, and are converged to about 5%, except beside narrow peaks and in dips. Those at the Fermi level are averaged over about 0.1 eV, so beside a steep edge they take in its tail.", "The rest of the states lies in shells that aren't named, such as most elements' outer s, or in no orbital, as between the atoms. Most metals' empty p shells aren't projected on, so their neighbours' counts and shares take in part of that weight.", "The d shell of Y is wide enough to take in part of the neighbours' states, so its weight in the filled states and at the Fermi level can be too high.", "These states are calculated without spin–orbit coupling, which would split Os 5d."], "structure": {"cell": {"a": 10.987, "b": 4.217, "c": 6.946, "beta": 128.52}, "sites": [["Y", "4i", 0.4365, 0, 0.1685], ["Os", "4i", 0.2097, 0, 0.3133], ["Ge", "4i", 0.1555, 0, 0.6103], ["B", "2a", 0, 0, 0]], "relaxed_in": "r²SCAN", "starting_structure": "a guess, made by putting other elements into another crystal's structure, and relaxing or resizing it with learned potentials"}, "values": {"filled_shells": {"Y 4d": {"electrons_per_atom": 2.0, "centre_eV": -2.7, "lower_mark_eV": -7.7, "upper_mark_eV": -0.4}, "Os 5d": {"electrons_per_atom": 7.1, "centre_eV": -2.95, "lower_mark_eV": -5.5, "upper_mark_eV": -1.0}, "Ge 4s": {"electrons_per_atom": 1.3, "centre_eV": -9.42, "lower_mark_eV": -10.9, "upper_mark_eV": -4.8}, "Ge 4p": {"electrons_per_atom": 2.9, "centre_eV": -3.62, "lower_mark_eV": -6.1, "upper_mark_eV": -1.4}, "B 2p": {"electrons_per_atom": 2.4, "centre_eV": -3.38, "lower_mark_eV": -5.1, "upper_mark_eV": -1.5}}, "states_at_the_fermi_level_per_eV_per_atom": 0.35, "mean_states_per_eV_per_atom_in_ranges_from_the_fermi_level": {"−1.5 to 0 eV": 0.54, "−0.3 to 0 eV": 0.34, "0 to 0.3 eV": 0.36, "0 to 1.5 eV": 0.36}, "shares_at_the_fermi_level_percent": {"Y 4d": 43, "Os 5d": 31, "Ge 4p": 9, "B 2p": 5, "Ge 4s": 2, "the rest": 10}, "states_at_the_fermi_level_per_eV_per_atom_of_its_element": {"Y 4d": 0.53, "Os 5d": 0.38, "Ge 4s": 0.021, "Ge 4p": 0.11, "B 2p": 0.13}}, "ground_state": {"method": "r²SCAN", "program": "our DFT code", "energy_above_hull_meV_per_atom": 0, "magnetic_order": "none"}, "notes_on_the_results": {"notes": ["Within 1.5 eV of the Fermi level the density of states, per eV and atom and averaged over about 0.1 eV, is highest (0.91) at −1.45 eV. Within 1.5 eV of the Fermi level it is lowest (0.28) at +0.90 eV."]}, "run_times": {"this_property": ["Our DFT code, r²SCAN single point with density of states (7 atoms, 10×10×10 k-mesh, 18×18×18 k-mesh for the density of states): 3.5 min on 16 vCPUs (Intel Xeon)."]}}